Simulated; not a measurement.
{"material": "P6₃mc CdSe(0001)A on R-3 MnTiO₃(0001)", "family": "junctions of semiconductors and insulators", "design": {"substrate": "MnTiO3", "film": "CdSe", "fit": 1}, "method": "One abrupt interface between two stoichiometric slabs in vacuum, at 0 K, with the film strained to the substrate. Indices are on the axes of each space group's standard setting. Each crystal was relaxed beforehand in r²SCAN+rVV10 in VASP. The learned potential PET-MAD ranked its faces and endings, and with D3 chose the arrangement, and but for magnetic metals and some other magnets set the film's thinning and inner displacements and each slab's far face, which DFT holds as they are. r²SCAN+rVV10 in our DFT code (PAW, 480 eV, dipole correction) relaxed up to 6 Å on each side of the interface, and the same atoms of each slab alone, for up to three pairs of endings. The values are those of the pair with the highest work of separation less the cost of its two cuts, which is the potential's less what the bare slabs gain in DFT. Band edges are those of the unstrained bulk crystals in HSE06, plus any spin–orbit shift from r²SCAN in VASP, lined up by the atoms' potentials in each slab's middle, and followed to the interface along any field there.", "check_against_measurements": {"summary": "The valence offsets were compared with published measurements on 103 pairs, whatever face was measured, and the conduction offsets on 40, many of them derived from measured gaps. They were 0.91 and 0.93 eV off (root mean square). Half of the valence offsets were within 0.38 eV, but 19 missed by over 1 eV, and the worst by 3.9 eV. Sorted afterwards, those with a face that is said to be made neutral by a partly filled plane, or with a warning of a field, did no better than predicting no change, and those with a gap of over 6 eV were about 1.2 eV off. The work and the dipole are unchecked. About a fifth of the library was added after this comparison: most of its magnets, ordered alloys and semimetals, every crystal of over 24 atoms, and those with Pr, Nd or a noble gas.", "properties": {"valence offset": {"bar": "missed, with a mean error in a change of 0.92 eV, against a bar of 0.35 and 1.76 for predicting no change", "least_change_taken_as_resolved": "0.95 eV"}, "conduction offset": {"bar": "missed, with a mean error in a change of 0.70 eV, against a bar of 0.35 and 1.42 for predicting no change", "least_change_taken_as_resolved": "0.95 eV"}}}, "known_limit": "Our DFT code often warns that a k-mesh, which is shifted off Γ, lacks the crystal's symmetry. For 107 bulk crystals with that warning, the HSE06 gaps were within 0.1 eV of VASP's. Its effect on the slabs is untested.", "warnings": ["HSE06 can miss a magnet's gap by over 1 eV. It makes those of iron(III)'s and chromium(III)'s oxides too wide, and those of manganese(II)'s compounds too narrow.", "Nothing tests how far the two crystals would react in time, or whether this interface could be grown. Other faces, endings or oxygen contents can give very different values."], "caution": "Some of these results are doubtful; see the notes after them.", "substrate": {"formula": "MnTiO3", "space_group": "R-3", "lattice_lengths_A": [5.113, 5.113, 14.144], "face": "(0001)", "cells_in_the_ending": 1, "outer_planes_before_relaxing": "Mn, O₃ at 0.9 Å, Ti at 1.7 Å, Ti at 2.3 Å", "on_the_relaxed_bare_face": "each element's outermost atom lies at a depth of 0.0 Å for Mn, 0.4 Å for O and 1.2 Å for Ti", "space_group_note": "The group is that without the spins. The cell was relaxed in a magnetic order of lower symmetry.", "hse06_gap_eV": 3.36, "r2scan_rvv10_gap_without_spin_orbit_coupling_eV": 1.86, "spin_orbit_coupling_included": false, "bare_ionisation_energy_eV": 5.25, "bare_electron_affinity_eV": 1.9}, "film": {"formula": "CdSe", "space_group": "P6_3mc", "lattice_lengths_A": [4.328, 4.328, 7.049], "face": "(0001)A", "cells_in_the_ending": 4, "outer_planes_before_relaxing": "Cd₃, Se₄ at 0.9 Å", "on_the_relaxed_bare_face": "each element's outermost atom lies at a depth of 0.0 Å for Se and 0.0 Å for Cd", "note": "The lattice lengths are the unstrained crystal's, and the bare levels the strained film's.", "hse06_gap_eV": 1.46, "r2scan_rvv10_gap_without_spin_orbit_coupling_eV": 1.08, "spin_orbit_coupling_included": true, "bare_ionisation_energy_eV": 5.85, "bare_electron_affinity_eV": 4.4}, "fit": "4 cells of CdSe(0001)A on 3 of MnTiO₃(0001), with [1-210] along [10-10], in 67.9 Å² and 176 atoms; the film is strained by +2.3% and +2.3% in the plane and −2.1% along its normal", "values": {"valence_offset_eV": 0.72, "conduction_offset_eV": -1.17, "work_of_separation_J_per_m2": 0.79, "shortest_distance_across_A": 2.4, "interface_dipole_eV": 1.32, "alignment": "straddling (type I), with the lower conduction edge in CdSe and the higher valence edge in CdSe"}, "standard_errors": {"valence_offset_eV": 0.06, "conduction_offset_eV": 0.06, "interface_dipole_eV": 0.06}, "definitions": {"valence_offset_eV": "The film's valence edge less the substrate's.", "conduction_offset_eV": "The film's conduction edge less the substrate's.", "work_of_separation_J_per_m2": "The energy to part the interface into two relaxed slabs, with the film still strained.", "shortest_distance_across_A": "The shortest distance between an atom of the substrate and one of the film.", "interface_dipole_eV": "How far joining raises the film's levels against the substrate's, from where a common vacuum level puts them.", "standard_errors": "Rough allowances for tied endings, a field in a slab, charge in r²SCAN's bands or a semimetal's gap on the k-mesh. They aren't statistical, and leave out the method's own error."}, "search": ["the learned potential PET-MAD, with D3's dispersion, relaxed 32 placings of 2 pairs of endings, and has a work of separation of 0.86 J/m² for this one", "MnTiO₃ ends, before relaxing and in one cell of its face, in Mn, O₃ at 0.9 Å, Ti at 1.7 Å, Ti at 2.3 Å", "CdSe(0001)A is made neutral by a partly filled outer plane, and ends, before relaxing and in 4 cells of its face, in Cd₃, Se₄ at 0.9 Å", "the potential has no spin, and was given Mg in place of Mn"], "other_endings": ["in the same DFT with CdSe ending in Se, Cd₄ at 2.7 Å, which ranks 0.70 J/m² behind: valence offset −0.42 eV, conduction offset −2.32 eV, dipole +0.50 eV and work of separation 0.34 J/m², with a bare ionisation energy of 6.17 eV for CdSe and Se–Mn nearest across (its joined cell's furthest atom, of Se, moved 2.79 Å; less sure, for a field in a slab, charge in r²SCAN's own bands, a rearranged joined cell and a rearranged bare slab)"], "bonding": "shortest distance across 2.40 Å (Cd–O, the film's atom first); contacts within 1.17 times their covalent radii and 0.7 Å of both atoms' shortest: Cd–O 4.4 per nm² at 2.40–2.41 Å, Se–Mn 5.9 per nm² at 2.54–2.97 Å", "magnetism": ["bulk MnTiO₃ is antiferromagnetic, with 4.4 µB on Mn, which came lowest from 8 collinear starts in VASP's r²SCAN before it was relaxed, though another nearly ties with it; longer and non-collinear orders weren't tried, and the real crystal's may differ", "in our DFT code's spheres, which differ from VASP's, its magnetic atoms nearest the interface have 3.9 to 4.1 µB on Mn, against 3.8 µB on Mn at the bare face; inside the slab they have 4.0 µB on Mn", "MnTiO₃'s cells are counted as magnetic ones, and its slab's moments needn't cancel", "with spins started as in the bulk, the joined cell has 0.0 µB, and its parts 0.0"], "moments_of_the_structures_atoms_bohr_magnetons": [3.74, 0.03, 0.04, 0.04, 0.05, 0.01, 0.01, 0.01, 0.01, -3.94, 4.02, 0.0, 0.0, 0.0, -0.03, 0.01, -0.0, -0.0, -0.0, -4.04, 4.04, 0.0, 0.0, 0.0, -0.01, 0.02, -0.0, -0.01, -0.0, -4.03, 4.01, -0.0, -0.01, -0.03, -0.0, -0.03, -0.04, -0.04, -0.02, -3.77, 3.74, 0.04, 0.04, 0.04, 0.05, 0.01, 0.01, 0.01, 0.01, -3.94, 4.02, 0.0, 0.0, 0.0, -0.03, 0.01, -0.0, -0.0, -0.0, -4.04, 4.04, 0.0, 0.0, 0.0, -0.01, 0.02, -0.01, -0.0, -0.0, -4.04, 3.99, -0.03, -0.0, -0.01, -0.0, -0.03, -0.04, -0.02, -0.04, -3.86, 3.74, 0.04, 0.04, 0.04, 0.05, 0.01, 0.01, 0.01, 0.01, -3.94, 4.02, 0.0, 0.0, 0.0, -0.03, 0.01, -0.0, -0.0, -0.0, -4.04, 4.04, 0.0, 0.0, 0.0, -0.01, 0.02, -0.0, -0.0, -0.01, -4.04, 4.01, -0.01, -0.03, -0.0, -0.0, -0.03, -0.02, -0.04, -0.04, -4.1, -0.0, -0.0, -0.0, -0.0, -0.0, -0.0, -0.0, -0.0, -0.0, -0.0, -0.0, 0.0, -0.0, -0.0, -0.0, -0.0, -0.0, -0.0, -0.0, -0.0, -0.0, -0.0, -0.0, -0.0, -0.0, -0.0, -0.0, -0.0, -0.0, -0.0, -0.0, -0.0, -0.0, -0.0, -0.0, -0.0, -0.0, -0.0, -0.0, -0.0, -0.0, -0.0, -0.0, -0.0, -0.0, -0.0, -0.0, -0.01, -0.0, -0.01, -0.01, -0.03, -0.01, -0.0, -0.0, -0.0], "structure": {"cell_A": [[0.0, 8.856, 0.0], [-7.669, -4.428, 0.0], [0.0, 0.0, 56.0]], "symbols": "Mn O O O Ti Ti O O O Mn Mn O O O Ti Ti O O O Mn Mn O O O Ti Ti O O O Mn Mn O O O Ti Ti O O O Mn Mn O O O Ti Ti O O O Mn Mn O O O Ti Ti O O O Mn Mn O O O Ti Ti O O O Mn Mn O O O Ti Ti O O O Mn Mn O O O Ti Ti O O O Mn Mn O O O Ti Ti O O O Mn Mn O O O Ti Ti O O O Mn Mn O O O Ti Ti O O O Mn Cd Se Se Se Se Cd Cd Cd Cd Se Se Se Se Cd Cd Cd Cd Se Se Se Se Cd Cd Cd Cd Se Se Se Se Cd Cd Cd Cd Se Se Se Se Cd Cd Cd Cd Se Se Se Se Cd Cd Cd Cd Se Se Se Se Cd Cd Cd", "substrate_atoms": 120, "positions_from_the_learned_potential_A": [[-2.56, 4.43, 7.56], [-3.46, 2.77, 7.84], [-0.98, 1.61, 7.84], [-3.23, 0.04, 7.84], [-5.12, 2.95, 8.64], [-2.56, 1.48, 9.15], [-4.25, 1.61, 10.01], [-6.7, 2.87, 10.01], [-4.39, 4.37, 10.01], [-2.56, 4.43, 10.94], [-5.11, 2.95, 11.51], [-0.88, 1.29, 12.41], [-3.56, 0.11, 12.41], [-3.24, 3.02, 12.41], [-2.56, 1.48, 13.24], [-2.56, 4.43, 13.79], [-1.68, 0.18, 14.62], [-4.11, 1.36, 14.62], [-1.88, 2.88, 14.62], [-5.11, 2.95, 15.52], [-2.56, 1.48, 16.22], [-5.99, 4.24, 17.12], [-3.56, 3.07, 17.12], [-5.79, 1.55, 17.12], [-2.56, 4.43, 17.95], [-5.11, 2.95, 18.5], [-6.79, 3.14, 19.34], [-4.11, 4.31, 19.34], [-4.43, 1.41, 19.34], [-2.56, 1.48, 20.23], [-2.56, 4.43, 20.84], [-3.42, 2.78, 21.7], [-0.99, 1.55, 21.77], [-3.38, 0.04, 21.8], [-5.06, 2.94, 22.63], [-2.52, 1.55, 23.12], [-4.22, 1.64, 23.85], [-6.7, 2.78, 23.97], [-4.34, 4.37, 23.91], [-5.11, -0.0, 23.28], [-5.12, -0.0, 7.56], [-6.02, -1.66, 7.84], [-3.54, 6.04, 7.84], [-5.79, 4.47, 7.84], [-0.0, 2.95, 8.64], [-5.12, -2.95, 9.15], [-6.81, -2.81, 10.01], [-1.59, 2.87, 10.01], [-6.94, -0.06, 10.01], [-5.11, 0.0, 10.94], [-0.0, 2.95, 11.51], [-3.43, 5.72, 12.41], [-6.11, 4.54, 12.41], [-5.79, -1.41, 12.41], [-5.11, -2.95, 13.24], [-5.11, -0.0, 13.79], [-4.24, 4.61, 14.62], [-6.67, -3.07, 14.62], [-4.43, -1.55, 14.62], [0.0, 2.95, 15.52], [-5.11, 5.9, 16.22], [-0.88, 4.24, 17.12], [-6.11, -1.36, 17.12], [-0.68, 1.55, 17.12], [-5.11, -0.0, 17.95], [0.0, 2.95, 18.5], [-1.68, 3.14, 19.34], [-6.67, -0.11, 19.34], [-6.99, -3.02, 19.34], [-5.11, 5.9, 20.23], [-5.11, 0.0, 20.67], [-5.94, -1.52, 21.8], [-3.54, 6.0, 21.7], [-5.83, 4.51, 21.77], [-0.02, 3.0, 22.63], [-5.06, 5.84, 23.12], [-6.73, -2.78, 23.97], [-1.61, 2.91, 23.91], [-6.98, -0.05, 23.85], [-7.67, 4.42, 24.36], [-0.0, -0.0, 7.56], [-0.91, 7.2, 7.84], [-6.1, 1.61, 7.84], [-0.67, 4.47, 7.84], [-2.56, -1.48, 8.64], [-0.0, 5.9, 9.15], [-1.69, 6.04, 10.01], [-4.15, -1.55, 10.01], [-1.83, -0.06, 10.01], [-0.0, 0.0, 10.94], [-2.56, -1.48, 11.51], [-5.99, 1.29, 12.41], [-1.0, 4.54, 12.41], [-0.68, 7.45, 12.41], [0.0, 5.9, 13.24], [0.0, 8.86, 13.79], [-6.79, 0.18, 14.62], [-1.56, 5.79, 14.62], [-6.99, 2.88, 14.62], [-2.56, 7.38, 15.52], [0.0, 5.9, 16.22], [-3.43, -0.18, 17.12], [-1.0, 7.49, 17.12], [-3.24, 5.97, 17.12], [0.0, 8.86, 17.95], [-2.56, 7.38, 18.5], [-4.24, -1.29, 19.34], [-1.56, -0.11, 19.34], [-1.88, 5.83, 19.34], [-0.0, 5.9, 20.23], [-7.67, -4.43, 20.83], [-0.85, 7.22, 21.77], [-6.01, 1.48, 21.8], [-0.7, 4.49, 21.7], [-2.59, 7.34, 22.63], [-0.08, 5.89, 23.11], [-1.71, 6.0, 23.91], [-4.13, -1.59, 23.85], [-1.9, -0.02, 23.97], [-2.55, 4.43, 24.9], [-1.26, 2.19, 48.44], [-3.82, 6.62, 47.73], [-0.04, 4.31, 47.5], [-0.04, 0.07, 47.5], [-3.7, 2.19, 47.49], [-2.65, 4.6, 46.59], [-6.15, -2.24, 46.59], [-6.36, 2.19, 46.89], [-2.64, -0.22, 46.59], [-2.54, 4.41, 43.96], [-6.36, -2.24, 43.96], [-6.37, 2.19, 44.19], [-2.54, -0.03, 43.96], [-3.81, 6.62, 43.25], [-7.65, -0.02, 43.25], [-7.65, 4.4, 43.25], [-3.81, 2.19, 43.25], [-3.82, 6.62, 40.59], [-7.65, -0.02, 40.59], [-7.65, 4.4, 40.59], [-3.82, 2.19, 40.59], [-2.54, 4.4, 39.8], [-6.37, -2.24, 39.8], [-6.37, 2.19, 39.8], [-2.54, -0.02, 39.8], [-2.54, 4.4, 37.14], [-6.37, -2.24, 37.14], [-6.37, 2.19, 37.14], [-2.54, -0.02, 37.14], [-3.81, 6.62, 36.35], [-7.65, -0.02, 36.35], [-7.65, 4.4, 36.35], [-3.81, 2.19, 36.35], [-3.82, 6.62, 33.69], [-7.65, -0.02, 33.69], [-7.65, 4.4, 33.69], [-3.82, 2.19, 33.69], [-2.54, 4.4, 32.9], [-6.37, -2.24, 32.9], [-6.37, 2.19, 32.9], [-2.54, -0.02, 32.9], [-2.54, 4.41, 30.28], [-6.38, -2.19, 30.23], [-6.34, 2.18, 30.23], [-2.57, -0.04, 30.23], [-3.82, 6.57, 29.4], [-0.03, 4.44, 29.39], [-7.65, 4.41, 29.65], [-3.77, 2.22, 29.39], [-3.81, 6.45, 26.77], [-0.16, 4.48, 26.77], [-7.67, 4.42, 26.93], [-3.68, 2.31, 26.77], [-6.37, -2.05, 26.27], [-6.24, 2.11, 26.27], [-2.71, -0.1, 26.27]], "relaxed_positions_A": [[-2.56, 4.43, 7.56], [-3.46, 2.77, 7.84], [-0.98, 1.61, 7.84], [-3.23, 0.04, 7.84], [-5.12, 2.95, 8.64], [-2.56, 1.48, 9.15], [-4.25, 1.61, 10.01], [-6.7, 2.87, 10.01], [-4.39, 4.37, 10.01], [-2.56, 4.43, 10.94], [-5.11, 2.95, 11.51], [-0.88, 1.29, 12.41], [-3.56, 0.11, 12.41], [-3.24, 3.02, 12.41], [-2.56, 1.48, 13.24], [-2.56, 4.43, 13.79], [-1.68, 0.18, 14.62], [-4.11, 1.36, 14.62], [-1.88, 2.88, 14.62], [-5.11, 2.95, 15.52], [-2.56, 1.48, 16.22], [-5.99, 4.24, 17.12], [-3.56, 3.07, 17.12], [-5.79, 1.55, 17.12], [-2.56, 4.43, 17.95], [-5.11, 2.95, 18.5], [-6.79, 3.14, 19.34], [-4.11, 4.31, 19.34], [-4.43, 1.41, 19.34], [-2.56, 1.47, 20.23], [-2.56, 4.43, 20.93], [-3.44, 2.77, 21.78], [-0.97, 1.57, 21.86], [-3.28, 0.03, 21.85], [-5.07, 2.95, 22.74], [-2.51, 1.55, 23.17], [-4.19, 1.68, 23.96], [-6.68, 2.75, 24.08], [-4.35, 4.37, 24.0], [-5.11, -0.0, 23.69], [-5.12, -0.0, 7.56], [-6.02, -1.66, 7.84], [-3.54, 6.04, 7.84], [-5.79, 4.47, 7.84], [-0.0, 2.95, 8.64], [-5.12, -2.95, 9.15], [-6.81, -2.81, 10.01], [-1.59, 2.87, 10.01], [-6.94, -0.06, 10.01], [-5.11, 0.0, 10.94], [-0.0, 2.95, 11.51], [-3.43, 5.72, 12.41], [-6.11, 4.54, 12.41], [-5.79, -1.41, 12.41], [-5.11, -2.95, 13.24], [-5.11, 0.0, 13.79], [-4.24, 4.61, 14.62], [-6.67, -3.07, 14.62], [-4.43, -1.55, 14.62], [0.0, 2.95, 15.52], [-5.11, 5.9, 16.22], [-0.88, 4.24, 17.12], [-6.11, -1.36, 17.12], [-0.68, 1.55, 17.12], [-5.11, 0.0, 17.95], [0.0, 2.95, 18.5], [-1.68, 3.14, 19.34], [-6.67, -0.11, 19.34], [-6.99, -3.02, 19.34], [-5.12, 5.91, 20.23], [-5.11, -0.0, 20.86], [-6.0, -1.61, 21.85], [-3.55, 6.02, 21.79], [-5.82, 4.49, 21.86], [-0.02, 2.99, 22.74], [-5.07, 5.83, 23.17], [-6.71, -2.73, 24.08], [-1.61, 2.9, 24.0], [-7.03, -0.04, 23.96], [-7.67, 4.43, 24.48], [-0.0, -0.0, 7.56], [-0.91, 7.2, 7.84], [-6.1, 1.61, 7.84], [-0.67, 4.47, 7.84], [-2.56, -1.48, 8.64], [-0.0, 5.9, 9.15], [-1.69, 6.04, 10.01], [-4.15, -1.55, 10.01], [-1.83, -0.06, 10.01], [-0.0, 0.0, 10.94], [-2.56, -1.48, 11.51], [-5.99, 1.29, 12.41], [-1.0, 4.54, 12.41], [-0.68, 7.45, 12.41], [0.0, 5.9, 13.24], [0.0, 8.86, 13.79], [-6.79, 0.18, 14.62], [-1.56, 5.79, 14.62], [-6.99, 2.88, 14.62], [-2.56, 7.38, 15.52], [0.0, 5.9, 16.22], [-3.43, -0.18, 17.12], [-1.0, 7.49, 17.12], [-3.24, 5.97, 17.12], [0.0, 8.86, 17.95], [-2.56, 7.38, 18.5], [-4.24, -1.29, 19.34], [-1.56, -0.11, 19.34], [-1.88, 5.83, 19.34], [0.01, 5.9, 20.23], [-7.67, -4.43, 20.93], [-0.87, 7.22, 21.86], [-6.06, 1.57, 21.85], [-0.68, 4.49, 21.79], [-2.58, 7.34, 22.74], [-0.09, 5.9, 23.17], [-1.7, 6.01, 24.0], [-4.12, -1.64, 23.97], [-1.94, -0.02, 24.08], [-2.55, 4.43, 25.09], [-1.27, 2.19, 48.51], [-3.83, 6.62, 47.8], [-0.05, 4.31, 47.57], [-0.05, 0.07, 47.57], [-3.71, 2.19, 47.56], [-2.66, 4.6, 46.66], [-6.16, -2.24, 46.66], [-6.37, 2.19, 46.97], [-2.65, -0.22, 46.66], [-2.55, 4.41, 44.03], [-6.37, -2.24, 44.04], [-6.38, 2.19, 44.26], [-2.55, -0.03, 44.03], [-3.82, 6.62, 43.32], [-7.66, -0.02, 43.32], [-7.66, 4.4, 43.32], [-3.82, 2.19, 43.32], [-3.83, 6.62, 40.66], [-7.66, -0.02, 40.66], [-7.66, 4.4, 40.66], [-3.83, 2.19, 40.66], [-2.55, 4.4, 39.87], [-6.38, -2.24, 39.87], [-6.38, 2.19, 39.87], [-2.55, -0.02, 39.87], [-2.55, 4.4, 37.21], [-6.38, -2.24, 37.21], [-6.38, 2.19, 37.21], [-2.55, -0.02, 37.21], [-3.82, 6.62, 36.42], [-7.66, -0.02, 36.42], [-7.66, 4.4, 36.42], [-3.82, 2.19, 36.42], [-3.83, 6.62, 33.76], [-7.66, -0.02, 33.76], [-7.66, 4.4, 33.76], [-3.83, 2.19, 33.76], [-2.55, 4.4, 32.97], [-6.38, -2.24, 32.97], [-6.38, 2.19, 32.97], [-2.55, -0.02, 32.97], [-2.54, 4.41, 30.36], [-6.38, -2.19, 30.31], [-6.34, 2.18, 30.31], [-2.58, -0.04, 30.31], [-3.82, 6.57, 29.47], [-0.03, 4.44, 29.47], [-7.66, 4.41, 29.74], [-3.78, 2.23, 29.47], [-3.82, 6.43, 26.86], [-0.17, 4.5, 26.86], [-7.67, 4.41, 27.02], [-3.66, 2.32, 26.85], [-6.4, -2.05, 26.37], [-6.23, 2.12, 26.36], [-2.7, -0.11, 26.36]], "largest_force_eV_per_A": 0.074}, "notes_on_the_results": {"warnings": ["The slab of CdSe carries a field, by which its levels are put 0.36 eV higher at the interface than in its middle. The values are less sure for that.", "CdSe's bare levels, and so the dipole, are those of its partly filled plane, and may be far from a real surface's. So may the line-up, where the crystals hardly bond.", "The joined cell has rearranged, moving an atom of Mn in MnTiO₃ by 1.3 Å, and another search could end elsewhere."]}, "run_times": ["structure search with the learned potential PET-MAD and D3 (176 atoms): 583 s on 16 vCPUs (AMD EPYC).", "r²SCAN+rVV10 potentials and edges of a bulk crystal in our DFT code, 2 runs (4 to 10 atoms): 6 to 14 s each on 16 vCPUs (AMD EPYC).", "HSE06 band edges of a bulk crystal in our DFT code, 2 runs (4 to 10 atoms): 20 to 26 s each on 16 vCPUs (AMD EPYC, Intel Xeon).", "r²SCAN+rVV10 relaxation of a slab in our DFT code, 5 runs (56 to 176 atoms): 62 to 2,798 s each on 16 vCPUs (AMD EPYC, Intel Xeon).", "r²SCAN+rVV10 single point of a slab in our DFT code, 2 runs (176 atoms): 728 to 966 s each on 60 vCPUs (Intel Xeon).", "r²SCAN+rVV10 single point of a slab in our DFT code, 3 runs (56 to 120 atoms): 126 to 455 s each on 16 vCPUs (Intel Xeon)."]}